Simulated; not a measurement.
{"formula": "Mg3Ta2O8", "space_group": "C2/c", "property": "elastic stiffness", "method": {"name": "r²SCAN, from the stresses under strains of about 1% with the atoms relaxed, at 0 K", "program": "dft", "known_error": "In our tests of r²SCAN on semiconductors and insulators without moments, the bulk modulus was typically 6% from the measured one (167 crystals), and the shear modulus 4%, mostly too high (57)."}, "notes": ["The constants are the independent ones, in Voigt's notation, with x along a and y in the plane of a and b.", "The first three moduli are a polycrystal's, as Hill's means of Reuss's and Voigt's bounds, and they give the sound speeds and the Debye temperature. The hydrostatic bulk modulus is a single crystal's, in the limit of zero pressure. The minimum conductivity is Cahill's estimate of what vibrations alone would carry in the same solid fully disordered, at high temperature, and isn't the crystal's.", "An elastically stable crystal can still have unstable vibrations.", "The values leave out spin–orbit coupling.", "The remaining notes are on the crystal's structure and ground state.", "In a wide-gap oxide of Ti, V, Nb, Ta, Mo or W, the gap in r²SCAN is typically 0 to 15% below the measured edge of absorption, by our tests."], "caution": "The crystal's structure or ground state is in some doubt; see the notes after the results.", "structure": {"cell": {"a": 8.895, "b": 8.407, "c": 9.479, "beta": 115.39}, "sites": [["Mg", "4e", 0, 0.2439, 0.25], ["Mg", "8f", 0.1576, 0.4708, 0.9941], ["Ta", "8f", 0.0821, 0.1421, 0.6271], ["O", "8f", 0.0358, 0.1002, 0.105], ["O", "8f", 0.0579, 0.3624, 0.582], ["O", "8f", 0.1488, 0.1423, 0.8548], ["O", "8f", 0.1966, 0.383, 0.3506]], "relaxed_in": "r²SCAN", "starting_structure": "a guess, made by putting other elements into another crystal's structure, and relaxing or resizing it with learned potentials"}, "values": {"bulk_modulus_GPa": 111, "shear_modulus_GPa": 47.1, "young_modulus_GPa": 124, "poisson_ratio": 0.31, "elastically_stable": true, "elastic_constants_GPa": {"C11": 220, "C12": 92.9, "C13": 92.4, "C22": 136, "C23": 81.5, "C33": 137, "C44": 64.0, "C55": 60.4, "C66": 54.8, "C15": -14.7, "C25": 11.4, "C35": -13.2, "C46": 5.0}, "density_g_per_cm3": 5.84, "hydrostatic_bulk_modulus_GPa": 107, "bulk_modulus_bounds_GPa": [107, 114], "shear_modulus_bounds_GPa": [43.2, 50.9], "universal_anisotropy_index": 0.96, "bulk_over_shear_modulus": 2.35, "young_moduli_along_x_y_z_GPa": [138, 71.2, 75.2], "linear_compressibilities_along_x_y_z_per_TPa": [1.1, 4.04, 4.21], "longitudinal_sound_speed_km_per_s": 5.45, "transverse_sound_speed_km_per_s": 2.84, "mean_sound_speed_km_per_s": 3.18, "debye_temperature_K": 410, "minimum_lattice_thermal_conductivity_W_per_m_K": 1.2}, "ground_state": {"method": "r²SCAN", "program": "dft", "energy_above_hull_meV_per_atom": 57, "magnetic_order": "none"}, "notes_on_the_results": {"notes": ["The remaining notes are on the crystal's structure and ground state.", "Learned potentials relaxed some other structures of this formula and put them higher, and DFT didn't calculate them, so one may still be lower."]}, "run_times": {"this_property": ["r²SCAN relaxation in a fixed cell for the elastic constants, 9 runs (26 atoms, 75 k-points): from 14 s (3 steps) to 32 s (5 steps) on 16 vCPUs (AMD EPYC), summing to 3.7 min."]}}